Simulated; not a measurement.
{"material": "P6₃/mmc WS₂(0001) on P3₁21 GaPO₄(0001)", "family": "junctions of semiconductors and insulators", "design": {"substrate": "GaPO4", "film": "WS2", "fit": 1}, "method": "One abrupt interface between two stoichiometric slabs in vacuum, at 0 K, with the film strained to the substrate. Indices are on the axes of each space group's standard setting. Each crystal was relaxed beforehand in r²SCAN+rVV10 in VASP. The learned potential PET-MAD ranked its faces and endings, and with D3 chose the arrangement, and but for magnetic metals and some other magnets set the film's thinning and inner displacements and each slab's far face, which DFT holds as they are. r²SCAN+rVV10 in our DFT code (PAW, 480 eV, dipole correction) relaxed up to 6 Å on each side of the interface, and the same atoms of each slab alone, for up to three pairs of endings. The values are those of the pair with the highest work of separation less the cost of its two cuts, which is the potential's less what the bare slabs gain in DFT. That pair's bare substrate is then looked up in a table, made once beforehand, of the slabs that this library's calculations relaxed for the same cut of that face. The lowest in the same cell and on the same k-mesh is taken, unless one on another mesh, or in a smaller cell that tiles this one, is clearly lower. Any with more paired anions is passed over. The table's slab is run as it stands, in this cell and on this k-mesh, and here it's 0.40 J/m² lower than the search's own. So the work of separation, the substrate's bare levels and the dipole are that slab's. The bare film is the search's own, and may not be its lowest. The film is then joined to that slab again, as it is wherever under 0.5 J/m² of work is left. On that build the new cell ends 0.42 J/m² below the first, so it's reported, and its positions from the learned potential are that placing's. The single points of both bare slabs are then that build's too, as are the bulk runs that line the slabs up. HSE06's edges are from an earlier build, and keep the places that they have there against the middle of r²SCAN+rVV10's gap. Band edges are those of the unstrained bulk crystals in HSE06, plus any spin–orbit shift, lined up by the atoms' potentials in each slab's middle, and followed to the interface along any field there. The spin–orbit shifts of GaPO₄ and WS₂ are from r²SCAN in VASP.", "check_against_measurements": {"summary": "The valence offsets were compared with published measurements on 103 pairs, whatever face was measured, and the conduction offsets on 40, many of them derived from measured gaps. They were 0.91 and 0.93 eV off (root mean square). Half of the valence offsets were within 0.38 eV, but 19 missed by over 1 eV, and the worst by 3.9 eV. Sorted afterwards, those with a face that is said to be made neutral by a partly filled plane, or with a warning of a field, did no better than predicting no change, and those with a gap of over 6 eV were about 1.2 eV off. The work and the dipole are unchecked. About a fifth of the library was added after this comparison: most of its magnets, ordered alloys and semimetals, every crystal of over 24 atoms, and those with Pr, Nd or a noble gas.", "properties": {"valence offset": {"bar": "missed, with a mean error in a change of 0.92 eV, against a bar of 0.35 and 1.76 for predicting no change", "least_change_taken_as_resolved": "0.95 eV"}, "conduction offset": {"bar": "missed, with a mean error in a change of 0.70 eV, against a bar of 0.35 and 1.42 for predicting no change", "least_change_taken_as_resolved": "0.95 eV"}}}, "warnings": ["Nothing tests how far the two crystals would react in time, or whether this interface could be grown. Other faces, endings or oxygen contents can give very different values."], "caution": "Some of these results are doubtful; see the notes after them.", "substrate": {"formula": "GaPO4", "space_group": "P3_121", "lattice_lengths_A": [4.842, 4.842, 11.032], "face": "(0001)", "cells_in_the_ending": 2, "outer_planes_before_relaxing": "Ga, O₂ at 0.6 Å, O₂ at 1.4 Å, P₂ at 1.8 Å", "on_the_relaxed_bare_face": "each element's outermost atom lies at a depth of 0.0 Å for O, 0.4 Å for Ga and 1.2 Å for P", "hse06_gap_eV": 6.71, "r2scan_rvv10_gap_without_spin_orbit_coupling_eV": 5.38, "spin_orbit_coupling_included": true, "bare_ionisation_energy_eV": 8.83, "bare_electron_affinity_eV": 2.12}, "film": {"formula": "WS2", "space_group": "P6_3/mmc", "lattice_lengths_A": [3.167, 3.167, 12.419], "face": "(0001)", "cells_in_the_ending": 1, "outer_planes_before_relaxing": "S, W at 1.6 Å", "on_the_relaxed_bare_face": "each element's outermost atom lies at a depth of 0.0 Å for S and 1.5 Å for W", "note": "The lattice lengths are the unstrained crystal's, and the bare levels the strained film's.", "hse06_gap_eV": 1.5, "r2scan_rvv10_gap_without_spin_orbit_coupling_eV": 1.11, "spin_orbit_coupling_included": true, "bare_ionisation_energy_eV": 5.55, "bare_electron_affinity_eV": 4.06}, "fit": "9 cells of WS₂(0001) on 4 of GaPO₄(0001), with [2-1-10] along [2-1-10], in 81.2 Å² and 252 atoms; the film is strained by +1.9% and +1.9% in the plane and −0.6% along its normal", "values": {"valence_offset_eV": 2.55, "conduction_offset_eV": -2.66, "work_of_separation_J_per_m2": 0.31, "shortest_distance_across_A": 2.74, "interface_dipole_eV": -0.72, "alignment": "straddling (type I), with the lower conduction edge in WS₂ and the higher valence edge in WS₂"}, "standard_errors": {}, "definitions": {"valence_offset_eV": "The film's valence edge less the substrate's.", "conduction_offset_eV": "The film's conduction edge less the substrate's.", "work_of_separation_J_per_m2": "The energy to part the interface into two relaxed slabs, with the film still strained.", "shortest_distance_across_A": "The shortest distance between an atom of the substrate and one of the film.", "interface_dipole_eV": "How far joining raises the film's levels against the substrate's, from where a common vacuum level puts them."}, "search": ["the learned potential PET-MAD, with D3's dispersion, relaxed 32 placings, and has a work of separation of 0.31 J/m² for the first joined cell, against its own bare slabs", "GaPO₄(0001) is made neutral by a partly filled outer plane, and ends, before relaxing and in 2 cells of its face, in Ga, O₂ at 0.6 Å, O₂ at 1.4 Å, P₂ at 1.8 Å", "WS₂ ends, before relaxing and in one cell of its face, in S, W at 1.6 Å"], "other_endings": [], "bonding": "shortest distance across 2.74 Å (S–Ga, the film's atom first); contacts within 1.17 times their covalent radii and 0.7 Å of both atoms' shortest: none", "structure": {"cell_A": [[-4.842, 8.387, 0.0], [-4.842, -8.387, 0.0], [0.0, 0.0, 60.48]], "symbols": "Ga O O O O P P O O O O Ga Ga O O O O P P O O O O Ga Ga O O O O P P O O O O Ga Ga O O O O P P O O O O Ga Ga O O O O P P O O O O Ga Ga O O O O P P O O O O Ga Ga O O O O P P O O O O Ga Ga O O O O P P O O O O Ga Ga O O O O P P O O O O Ga Ga O O O O P P O O O O Ga Ga O O O O P P O O O O Ga Ga O O O O P P O O O O Ga S W S S W S S W S S W S S W S S W S S W S S W S S W S S W S S W S S W S S W S S W S S W S S W S S W S S W S S W S S W S S W S S W S S W S S W S S W S S W S S W S S W S S W S S W S S W S S W S S W S S W S S W S S W S", "substrate_atoms": 144, "positions_from_the_learned_potential_A": [[-5.22, 7.28, 8.83], [-3.88, -2.09, 7.57], [-6.32, 2.33, 7.82], [-1.69, -2.37, 8.85], [-4.09, 1.52, 8.93], [-3.26, -2.24, 8.87], [-5.54, 1.68, 9.03], [-1.22, 0.43, 9.51], [-6.32, 0.44, 9.49], [-3.64, -1.32, 10.05], [-6.1, 2.83, 10.13], [-2.67, 0.06, 10.74], [-7.44, -0.01, 10.84], [-3.65, 1.35, 11.52], [-8.47, 1.32, 11.52], [-1.68, -0.56, 12.22], [-6.52, -0.54, 12.32], [-1.09, -1.89, 12.71], [-5.94, -1.89, 12.71], [-4.47, -1.7, 13.1], [-6.89, 2.5, 13.1], [-1.82, -2.49, 13.91], [-4.24, 1.7, 13.91], [-3.52, -2.3, 14.54], [-5.94, 1.9, 14.54], [-1.77, 0.33, 15.18], [-6.62, 0.33, 15.18], [-3.56, -1.17, 15.99], [-5.98, 3.02, 15.99], [-2.66, -0.0, 16.38], [-7.5, 0.0, 16.38], [-3.56, 1.17, 16.78], [-8.4, 1.17, 16.78], [-1.77, -0.33, 17.59], [-6.62, -0.33, 17.59], [-1.1, -1.9, 18.22], [-5.94, -1.9, 18.22], [-4.24, -1.7, 18.85], [-6.67, 2.49, 18.85], [-2.05, -2.5, 19.67], [-4.47, 1.7, 19.67], [-3.51, -2.3, 20.06], [-5.94, 1.89, 20.06], [-1.66, 0.52, 20.45], [-6.5, 0.52, 20.45], [-3.67, -1.37, 21.27], [-6.09, 2.82, 21.27], [-2.65, -0.0, 21.9], [-7.49, -0.0, 21.9], [-3.67, 1.37, 22.53], [-8.51, 1.37, 22.53], [-1.66, -0.52, 23.35], [-6.5, -0.52, 23.35], [-1.13, -1.91, 23.77], [-5.93, -1.89, 23.72], [-4.49, -1.69, 24.21], [-6.9, 2.5, 24.19], [-1.94, -2.46, 24.99], [-4.35, 1.74, 24.99], [-3.6, -2.17, 25.75], [-6.02, 2.02, 25.73], [-1.78, 0.43, 26.26], [-6.85, 0.66, 26.69], [-3.52, -1.02, 27.19], [-6.02, 3.21, 27.15], [-2.49, 0.05, 27.56], [-8.22, 0.49, 27.36], [-3.19, 1.27, 28.2], [-4.32, -6.74, 27.37], [-1.52, -0.4, 28.66], [-8.19, -0.21, 28.78], [-4.81, 7.1, 28.36], [-7.64, 3.09, 8.83], [-1.46, 2.1, 7.57], [-3.89, 6.53, 7.82], [-4.11, -6.56, 8.85], [-6.51, -2.68, 8.93], [-5.68, -6.44, 8.87], [-7.96, -2.51, 9.03], [-3.64, -3.77, 9.51], [-3.9, 4.63, 9.49], [-6.06, -5.52, 10.05], [-8.52, -1.36, 10.13], [-5.1, -4.14, 10.74], [-5.02, 4.18, 10.84], [-6.07, -2.84, 11.52], [-6.05, 5.52, 11.52], [-4.11, -4.75, 12.22], [-4.1, 3.66, 12.32], [-8.36, 2.3, 12.71], [-3.51, 2.3, 12.71], [-2.05, 2.5, 13.1], [-4.47, 6.69, 13.1], [-4.24, -6.69, 13.91], [-6.67, -2.49, 13.91], [-1.1, 1.9, 14.54], [-3.52, 6.09, 14.54], [-4.19, -3.86, 15.18], [-4.19, 4.53, 15.18], [-5.98, -5.37, 15.99], [-8.4, -1.17, 15.99], [-5.08, -4.19, 16.38], [-5.08, 4.19, 16.38], [-5.98, -3.02, 16.78], [-5.98, 5.37, 16.78], [-4.19, -4.53, 17.59], [-4.19, 3.86, 17.59], [-3.52, -6.09, 18.22], [-3.52, 2.3, 18.22], [-1.82, 2.49, 18.85], [-4.24, 6.69, 18.85], [-4.47, -6.69, 19.67], [-6.89, -2.5, 19.67], [-5.93, -6.49, 20.06], [-8.36, -2.3, 20.06], [-4.08, -3.67, 20.45], [-4.08, 4.72, 20.45], [-6.09, -5.56, 21.27], [-8.51, -1.37, 21.27], [-5.07, -4.19, 21.9], [-5.07, 4.19, 21.9], [-6.09, -2.82, 22.53], [-6.09, 5.56, 22.53], [-4.08, -4.72, 23.35], [-4.08, 3.67, 23.35], [-8.35, 2.3, 23.72], [-3.55, 2.28, 23.77], [-2.08, 2.4, 24.17], [-4.51, 6.59, 24.18], [-4.28, -6.72, 24.87], [-6.7, -2.53, 24.86], [-5.86, -6.43, 25.64], [-8.28, -2.24, 25.65], [-4.49, -3.5, 26.71], [-4.23, 4.6, 26.22], [-6.54, -4.99, 26.62], [-8.94, -0.77, 26.61], [-5.85, -3.7, 27.37], [-4.96, 4.24, 27.52], [-6.83, -2.57, 27.36], [-5.61, 5.49, 28.15], [-5.83, -4.38, 28.79], [-4.01, 3.76, 28.62], [-2.44, 2.9, 28.37], [-9.07, 0.11, 52.91], [-1.0, 1.05, 51.37], [-9.07, 0.12, 49.82], [-1.0, 1.05, 46.77], [-9.07, 0.12, 45.22], [-1.0, 1.05, 43.68], [-9.07, 0.12, 40.59], [-1.0, 1.05, 39.04], [-9.07, 0.12, 37.5], [-1.0, 1.05, 34.43], [-9.07, 0.12, 32.88], [-1.0, 1.05, 31.34], [-5.84, -5.48, 52.91], [-2.62, 3.84, 51.37], [-5.85, -5.48, 49.82], [-2.62, 3.84, 46.77], [-5.84, -5.48, 45.22], [-2.62, 3.84, 43.68], [-5.85, -5.48, 40.59], [-2.62, 3.84, 39.04], [-5.85, -5.48, 37.5], [-2.62, 3.85, 34.43], [-5.84, -5.47, 32.88], [-2.62, 3.85, 31.34], [-7.46, -2.68, 52.91], [-4.23, 6.64, 51.37], [-7.46, -2.68, 49.82], [-4.23, 6.64, 46.77], [-7.46, -2.68, 45.22], [-4.23, 6.64, 43.68], [-7.46, -2.68, 40.59], [-4.23, 6.64, 39.04], [-7.46, -2.68, 37.5], [-4.23, 6.64, 34.43], [-7.46, -2.68, 32.88], [-4.23, 6.64, 31.34], [-7.46, 2.91, 52.91], [-4.23, -4.54, 51.37], [-7.46, 2.91, 49.82], [-4.23, -4.54, 46.77], [-7.46, 2.91, 45.22], [-4.23, -4.54, 43.68], [-7.46, 2.91, 40.59], [-4.23, -4.54, 39.04], [-7.46, 2.91, 37.5], [-4.23, -4.54, 34.43], [-7.46, 2.92, 32.88], [-4.23, -4.54, 31.34], [-4.23, -2.68, 52.91], [-5.85, -1.75, 51.37], [-4.23, -2.68, 49.82], [-5.84, -1.75, 46.77], [-4.23, -2.68, 45.22], [-5.84, -1.75, 43.68], [-4.23, -2.68, 40.59], [-5.85, -1.75, 39.04], [-4.23, -2.68, 37.5], [-5.84, -1.74, 34.43], [-4.23, -2.68, 32.88], [-5.84, -1.74, 31.34], [-5.84, 0.11, 52.91], [-7.46, 1.05, 51.37], [-5.85, 0.12, 49.82], [-7.46, 1.05, 46.77], [-5.84, 0.12, 45.22], [-7.46, 1.05, 43.68], [-5.85, 0.12, 40.59], [-7.46, 1.05, 39.04], [-5.85, 0.12, 37.5], [-7.46, 1.05, 34.43], [-5.84, 0.12, 32.88], [-7.46, 1.05, 31.34], [-5.84, 5.71, 52.91], [-2.62, -1.75, 51.37], [-5.85, 5.71, 49.82], [-2.62, -1.75, 46.77], [-5.84, 5.71, 45.22], [-2.62, -1.75, 43.68], [-5.85, 5.71, 40.59], [-2.62, -1.75, 39.04], [-5.85, 5.71, 37.5], [-2.62, -1.74, 34.43], [-5.84, 5.71, 32.88], [-2.62, -1.74, 31.34], [-2.62, 0.11, 52.91], [-4.23, 1.05, 51.37], [-2.62, 0.12, 49.82], [-4.23, 1.05, 46.77], [-2.62, 0.12, 45.22], [-4.23, 1.05, 43.68], [-2.62, 0.12, 40.59], [-4.23, 1.05, 39.04], [-2.62, 0.12, 37.5], [-4.23, 1.05, 34.43], [-2.62, 0.12, 32.88], [-4.23, 1.05, 31.34], [-4.23, 2.91, 52.91], [-5.85, 3.84, 51.37], [-4.23, 2.91, 49.82], [-5.84, 3.84, 46.77], [-4.23, 2.91, 45.22], [-5.84, 3.84, 43.68], [-4.23, 2.91, 40.59], [-5.85, 3.84, 39.04], [-4.23, 2.91, 37.5], [-5.84, 3.85, 34.43], [-4.23, 2.92, 32.88], [-5.84, 3.85, 31.34]], "relaxed_positions_A": [[-5.22, 7.28, 8.83], [-3.88, -2.09, 7.57], [-6.32, 2.33, 7.82], [-1.69, -2.37, 8.85], [-4.09, 1.52, 8.93], [-3.26, -2.24, 8.87], [-5.54, 1.68, 9.03], [-1.22, 0.43, 9.51], [-6.32, 0.44, 9.49], [-3.64, -1.32, 10.05], [-6.1, 2.83, 10.13], [-2.67, 0.06, 10.74], [-7.44, -0.01, 10.84], [-3.65, 1.35, 11.52], [-8.47, 1.32, 11.52], [-1.68, -0.56, 12.22], [-6.52, -0.54, 12.32], [-1.09, -1.89, 12.71], [-5.94, -1.89, 12.71], [-4.47, -1.7, 13.1], [-6.89, 2.5, 13.1], [-1.82, -2.49, 13.91], [-4.24, 1.7, 13.91], [-3.52, -2.3, 14.54], [-5.94, 1.9, 14.54], [-1.77, 0.33, 15.18], [-6.62, 0.33, 15.18], [-3.56, -1.17, 15.99], [-5.98, 3.02, 15.99], [-2.66, 0.0, 16.38], [-7.5, 0.0, 16.38], [-3.56, 1.17, 16.78], [-8.4, 1.17, 16.78], [-1.77, -0.33, 17.59], [-6.62, -0.33, 17.59], [-1.1, -1.9, 18.22], [-5.94, -1.9, 18.22], [-4.24, -1.7, 18.85], [-6.67, 2.49, 18.85], [-2.05, -2.5, 19.67], [-4.47, 1.7, 19.67], [-3.51, -2.3, 20.06], [-5.94, 1.89, 20.06], [-1.66, 0.52, 20.45], [-6.5, 0.52, 20.45], [-3.67, -1.37, 21.27], [-6.09, 2.82, 21.27], [-2.65, 0.0, 21.9], [-7.49, 0.0, 21.9], [-3.67, 1.37, 22.53], [-8.51, 1.37, 22.53], [-1.66, -0.52, 23.35], [-6.5, -0.52, 23.35], [-1.13, -1.91, 23.77], [-5.94, -1.89, 23.73], [-4.49, -1.69, 24.21], [-6.9, 2.5, 24.18], [-1.94, -2.46, 24.99], [-4.36, 1.73, 24.99], [-3.59, -2.14, 25.74], [-6.03, 2.01, 25.71], [-1.79, 0.42, 26.23], [-6.91, 0.66, 26.64], [-3.52, -1.01, 27.22], [-6.03, 3.2, 27.14], [-2.46, 0.04, 27.55], [-8.26, 0.47, 27.34], [-3.13, 1.28, 28.21], [-4.38, -6.76, 27.37], [-1.48, -0.42, 28.64], [-8.16, -0.17, 28.78], [-4.76, 7.04, 28.53], [-7.64, 3.09, 8.83], [-1.46, 2.1, 7.57], [-3.89, 6.53, 7.82], [-4.11, -6.56, 8.85], [-6.51, -2.68, 8.93], [-5.68, -6.44, 8.87], [-7.96, -2.51, 9.03], [-3.64, -3.77, 9.51], [-3.9, 4.63, 9.49], [-6.06, -5.52, 10.05], [-8.52, -1.36, 10.13], [-5.1, -4.14, 10.74], [-5.02, 4.18, 10.84], [-6.07, -2.84, 11.52], [-6.05, 5.52, 11.52], [-4.11, -4.75, 12.22], [-4.1, 3.66, 12.32], [-8.36, 2.3, 12.71], [-3.51, 2.3, 12.71], [-2.05, 2.5, 13.1], [-4.47, 6.69, 13.1], [-4.24, -6.69, 13.91], [-6.67, -2.49, 13.91], [-1.1, 1.9, 14.54], [-3.52, 6.09, 14.54], [-4.19, -3.86, 15.18], [-4.19, 4.53, 15.18], [-5.98, -5.37, 15.99], [-8.4, -1.17, 15.99], [-5.08, -4.19, 16.38], [-5.08, 4.19, 16.38], [-5.98, -3.02, 16.78], [-5.98, 5.37, 16.78], [-4.19, -4.53, 17.59], [-4.19, 3.86, 17.59], [-3.52, -6.09, 18.22], [-3.52, 2.3, 18.22], [-1.82, 2.49, 18.85], [-4.24, 6.69, 18.85], [-4.47, -6.69, 19.67], [-6.89, -2.5, 19.67], [-5.93, -6.49, 20.06], [-8.36, -2.3, 20.06], [-4.08, -3.67, 20.45], [-4.08, 4.72, 20.45], [-6.09, -5.56, 21.27], [-8.51, -1.37, 21.27], [-5.07, -4.19, 21.9], [-5.07, 4.19, 21.9], [-6.09, -2.82, 22.53], [-6.09, 5.56, 22.53], [-4.08, -4.72, 23.35], [-4.08, 3.67, 23.35], [-8.35, 2.3, 23.72], [-3.55, 2.28, 23.77], [-2.09, 2.4, 24.18], [-4.51, 6.6, 24.17], [-4.28, -6.71, 24.87], [-6.72, -2.53, 24.86], [-5.86, -6.43, 25.65], [-8.3, -2.23, 25.66], [-4.51, -3.48, 26.68], [-4.25, 4.59, 26.19], [-6.54, -4.98, 26.64], [-8.98, -0.81, 26.66], [-5.87, -3.67, 27.34], [-4.97, 4.25, 27.49], [-6.85, -2.54, 27.36], [-5.64, 5.49, 28.13], [-5.81, -4.32, 28.78], [-4.02, 3.76, 28.6], [-2.42, 2.93, 28.44], [-9.11, 0.11, 52.89], [-1.04, 1.04, 51.34], [-9.11, 0.11, 49.8], [-1.04, 1.04, 46.74], [-9.11, 0.11, 45.2], [-1.04, 1.04, 43.65], [-9.11, 0.11, 40.57], [-1.04, 1.04, 39.02], [-9.11, 0.11, 37.47], [-1.06, 1.02, 34.33], [-9.14, 0.12, 32.76], [-1.07, 1.06, 31.24], [-5.88, -5.48, 52.89], [-2.65, 3.84, 51.34], [-5.88, -5.48, 49.8], [-2.65, 3.84, 46.74], [-5.88, -5.48, 45.2], [-2.65, 3.84, 43.65], [-5.88, -5.48, 40.57], [-2.65, 3.84, 39.02], [-5.88, -5.48, 37.47], [-2.68, 3.84, 34.32], [-5.89, -5.49, 32.8], [-2.67, 3.78, 31.26], [-7.49, -2.69, 52.89], [-4.27, 6.63, 51.34], [-7.49, -2.69, 49.8], [-4.26, 6.63, 46.74], [-7.49, -2.69, 45.2], [-4.26, 6.63, 43.65], [-7.49, -2.69, 40.57], [-4.27, 6.63, 39.02], [-7.49, -2.69, 37.47], [-4.29, 6.62, 34.28], [-7.52, -2.7, 32.74], [-4.33, 6.62, 31.21], [-7.49, 2.9, 52.89], [-4.27, -4.55, 51.34], [-7.49, 2.91, 49.8], [-4.26, -4.55, 46.74], [-7.49, 2.91, 45.2], [-4.26, -4.55, 43.65], [-7.49, 2.9, 40.57], [-4.27, -4.55, 39.02], [-7.49, 2.91, 37.47], [-4.29, -4.55, 34.35], [-7.52, 2.9, 32.82], [-4.27, -4.57, 31.26], [-4.26, -2.69, 52.89], [-5.88, -1.76, 51.34], [-4.27, -2.69, 49.8], [-5.88, -1.75, 46.74], [-4.26, -2.69, 45.2], [-5.88, -1.75, 43.65], [-4.27, -2.69, 40.57], [-5.88, -1.75, 39.02], [-4.27, -2.69, 37.47], [-5.93, -1.77, 34.32], [-4.3, -2.7, 32.79], [-5.9, -1.76, 31.22], [-5.88, 0.11, 52.89], [-7.49, 1.04, 51.34], [-5.88, 0.11, 49.8], [-7.49, 1.04, 46.74], [-5.88, 0.11, 45.2], [-7.49, 1.04, 43.65], [-5.88, 0.11, 40.57], [-7.49, 1.04, 39.02], [-5.88, 0.11, 37.47], [-7.53, 1.02, 34.34], [-5.91, 0.1, 32.79], [-7.51, 1.07, 31.26], [-5.88, 5.7, 52.89], [-2.65, -1.76, 51.34], [-5.88, 5.7, 49.8], [-2.65, -1.75, 46.74], [-5.88, 5.7, 45.2], [-2.65, -1.75, 43.65], [-5.88, 5.7, 40.57], [-2.65, -1.75, 39.02], [-5.88, 5.7, 37.47], [-2.68, -1.76, 34.32], [-5.93, 5.69, 32.77], [-2.7, -1.77, 31.24], [-2.65, 0.11, 52.89], [-4.27, 1.04, 51.34], [-2.65, 0.11, 49.8], [-4.26, 1.04, 46.74], [-2.65, 0.11, 45.2], [-4.26, 1.04, 43.65], [-2.65, 0.11, 40.57], [-4.27, 1.04, 39.02], [-2.65, 0.11, 37.47], [-4.3, 1.02, 34.33], [-2.68, 0.1, 32.78], [-4.31, 1.03, 31.24], [-4.26, 2.9, 52.89], [-5.88, 3.84, 51.34], [-4.27, 2.91, 49.8], [-5.88, 3.84, 46.74], [-4.26, 2.91, 45.2], [-5.88, 3.84, 43.65], [-4.27, 2.9, 40.57], [-5.88, 3.84, 39.02], [-4.27, 2.91, 37.47], [-5.9, 3.84, 34.34], [-4.3, 2.89, 32.8], [-5.92, 3.81, 31.25]], "largest_force_eV_per_A": 0.155}, "notes_on_the_results": {"warnings": ["GaPO₄'s bare levels, and so the dipole, are those of its partly filled plane, and may be far from a real surface's. So may the line-up, where the crystals hardly bond.", "The joined cell has rearranged, moving an atom of Ga in GaPO₄ by 3.8 Å, and another search could end elsewhere.", "Alone, the slab of GaPO₄ has rearranged, moving an atom of Ga by 3.9 Å, much as in the joined cell. Its bare levels are that slab's, and the work is measured against it.", "The comparison with measurements had each search's own bare slabs and joined cell, so it doesn't test a work that is found this way."]}, "run_times": ["structure search with the learned potential PET-MAD and D3 (252 atoms): 775 s on 16 vCPUs (Intel Xeon).", "r²SCAN+rVV10 potentials and edges of a bulk crystal in our DFT code, 2 runs (6 to 18 atoms): 7 to 11 s each on 16 vCPUs (AMD EPYC).", "HSE06 band edges of a bulk crystal in our DFT code, 2 runs (6 to 18 atoms): 10 to 16 s each on 16 vCPUs (AMD EPYC).", "r²SCAN+rVV10 relaxation of a slab in our DFT code, 3 runs (108 to 252 atoms): 60 to 476 s each on 16 vCPUs (AMD EPYC, Intel Xeon).", "r²SCAN+rVV10 single point of a slab in our DFT code (252 atoms): 331 s on 60 vCPUs (Intel Xeon).", "r²SCAN+rVV10 single point of a slab in our DFT code, 2 runs (108 to 144 atoms): 129 to 136 s each on 16 vCPUs (AMD EPYC, Intel Xeon).", "r²SCAN+rVV10 single point of the table's slab in our DFT code (144 atoms): 92 s on 16 vCPUs (AMD EPYC).", "r²SCAN+rVV10 single point of a slab in our DFT code, 2 runs (252 atoms): 693 to 964 s each on 60 vCPUs (AMD EPYC, Intel Xeon).", "r²SCAN+rVV10 single point of a slab in our DFT code, 2 runs (108 to 144 atoms): 131 to 238 s each on 16 vCPUs (Intel Xeon).", "potentials and band edges of a bulk crystal in our DFT code, in r²SCAN+rVV10, 2 runs (6 to 18 atoms): 6 s each on 16 vCPUs (AMD EPYC, Intel Xeon).", "search of a film's placings with the learned potential PET-MAD and D3 (252 atoms): 278 s on 16 vCPUs (AMD EPYC).", "r²SCAN+rVV10 relaxation of a slab in our DFT code (252 atoms): 534 s on 32 vCPUs (Intel Xeon).", "HSE06 band edges of GaPO₄, at listed points and over the zone, in our DFT code (18 atoms): 26 s on 16 vCPUs (AMD EPYC).", "HSE06 band edges of WS₂, at listed points and over the zone, in our DFT code (6 atoms): 9 s on 16 vCPUs (AMD EPYC)."]}